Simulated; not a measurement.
{"formula": "K2Se", "space_group": "Pnma", "property": "effective masses", "method": {"name": "r²SCAN+rVV10 without spin–orbit coupling or phonons, as the bare bands' conductivity masses, averaged over each edge's carriers at 300 K", "program": "The DFT code and BoltzTraP2 26.3.1", "known_error": "We have no test on bands as narrow as its holes', whose masses depend strongly on the functional, and whose real carriers often hop as small polarons, while in our tests the electrons' masses of 12 semiconductors were 8% off HSE06's."}, "notes": ["A carrier's mass is the harmonic mean over directions.", "The distance to the next band is the least at one k-point, among the states within 0.1 eV of the edge.", "The remaining notes are on the crystal's structure and ground state.", "The gap in r²SCAN+rVV10 is typically 20 to 30% too narrow, by our tests."], "values": {"electron_mass_mₑ": 0.3, "electron_masses_by_direction_mₑ": {"along c": 0.3, "along a": 0.3, "along b": 0.31}, "electron_density_of_states_mass_mₑ": 0.3, "effective_density_of_conduction_states_at_300_K_per_cm3": 4.1e+18, "conduction_bottom_at": "Γ", "distance_to_the_next_conduction_band_eV": 1.4, "hole_mass_mₑ": 4.9, "hole_masses_by_direction_mₑ": {"along a": 3.6, "along b": 4.5, "along c": 8.8}, "hole_density_of_states_mass_mₑ": 6.0, "effective_density_of_valence_states_at_300_K_per_cm3": 3.7e+20, "valence_top_at": "Γ", "distance_to_the_next_valence_band_eV": 0.0}, "structure": {"cell": {"a": 8.115, "b": 4.999, "c": 9.813}, "sites": [["K", "4c", 0.026, 0.25, 0.1759], ["K", "4c", 0.1506, 0.25, 0.573], ["Se", "4c", 0.2501, 0.25, 0.8868]], "relaxed_in": "r²SCAN+rVV10", "starting_structure": "a guess, made by putting other elements into another crystal's structure, and relaxing or resizing it with learned potentials"}, "ground_state": {"method": "r²SCAN+rVV10", "program": "dft", "energy_above_hull_meV_per_atom": 0, "magnetic_order": "none"}, "run_times": {"this_property": ["r²SCAN+rVV10 single point with band energies, 6 runs (12 atoms, 24 k-points): from 9 s (bands at 70 k-points) to 20 s (bands at 320 k-points) on 16 vCPUs, summing to 92 s.", "r²SCAN+rVV10 single point with band energies (12 atoms, 24 k-points, bands at 1 k-point): 12 s on 4 vCPUs (Intel Xeon).", "BoltzTraP2, band interpolation and Boltzmann transport (12 atoms, 10 bands, 477 irreducible k-points): 19 s on 4 vCPUs (AMD EPYC).", "Together these used 27 vCPU-minutes."]}}